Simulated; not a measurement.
{"formula": "FrCm(SeO4)2", "space_group": "P-3", "property": "altermagnetism and spin splitting", "method": {"name": "r²SCAN", "program": "dft", "known_error": "Its classing of a given order agreed with a second analysis for all 137 antiferromagnets in our tests, so it is as sure as the calculated order and structure."}, "notes": ["These values belong to the calculated collinear order, which may well not be the real one, and another order would have others.", "The values leave out spin–orbit coupling.", "The remaining notes are on the crystal's structure and ground state.", "Nearly all the compounds of Cm and Fr from which the hull is built are copies of like elements' compounds, so a missing competing phase is likelier than usual.", "The gap in r²SCAN is typically 20 to 30% too narrow, by our tests.", "With spin–orbit coupling a gap in r²SCAN is usually too narrow, so it needn't be nearer the real one than the gap without.", "r²SCAN can choose the wrong magnetic order, or give one to a crystal that really has none."], "structure": {"cell": {"a": 5.55, "c": 9.208}, "sites": [["Fr", "1a", 0, 0, 0], ["Cm", "1b", 0, 0, 0.5], ["Se", "2d", "1/3", "2/3", 0.281], ["O", "2d", "1/3", "2/3", 0.1054], ["O", "6g", 0.0841, 0.3656, 0.3444]], "relaxed_in": "r²SCAN", "starting_structure": "a guess, made by putting other elements into another crystal's structure, with its cell estimated from like compounds, by learned potentials and a fit to DFT's volumes"}, "values": {"is_altermagnet": false, "largest_spin_moment_within_a_sphere_μB": 6.41}, "ground_state": {"method": "r²SCAN", "program": "dft", "energy_above_hull_meV_per_atom": 0, "magnetic_order": "antiferromagnetic"}, "notes_on_the_results": {"notes": ["In the calculated order, spins are opposed in 2/3 of the Cm–Cm pairs at 5.55 Å. The real crystal's pattern can be another.", "It isn't an altermagnet, since a translation takes one spin's atoms to the other's, which makes the two spins' bands the same at every k-point. None of the orders that were searched is one."]}}